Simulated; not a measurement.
{"formula": "BaGa4Sb2O12", "space_group": "I4/m", "property": "elastic stiffness", "method": {"name": "r²SCAN, from the stresses under strains of about 1% with the atoms relaxed, at 0 K", "program": "dft", "known_error": "In our tests of r²SCAN on semiconductors and insulators without moments, the bulk modulus was typically 6% from the measured one (167 crystals), and the shear modulus 4%, mostly too high (57)."}, "notes": ["The constants are the independent ones, in Voigt's notation, with x along a and y in the plane of a and b.", "The first three moduli are a polycrystal's, as Hill's means of Reuss's and Voigt's bounds, and they give the sound speeds and the Debye temperature. The hydrostatic bulk modulus is a single crystal's, in the limit of zero pressure. The minimum conductivity is Cahill's estimate of what vibrations alone would carry in the same solid fully disordered, at high temperature, and isn't the crystal's.", "An elastically stable crystal can still have unstable vibrations.", "The values leave out spin–orbit coupling.", "The remaining notes are on the crystal's structure and ground state.", "The gap in r²SCAN is typically 20 to 30% too narrow, by our tests."], "values": {"bulk_modulus_GPa": 151, "shear_modulus_GPa": 36.7, "young_modulus_GPa": 102, "poisson_ratio": 0.39, "elastically_stable": true, "elastic_constants_GPa": {"C11": 179, "C12": 141, "C13": 102, "C33": 341, "C44": 77.1, "C66": 59.8, "C16": -31.8}, "density_g_per_cm3": 6.17, "hydrostatic_bulk_modulus_GPa": 149, "bulk_modulus_bounds_GPa": [149, 154], "shear_modulus_bounds_GPa": [7.1, 66.4], "universal_anisotropy_index": 42, "bulk_over_shear_modulus": 4.12, "young_moduli_along_x_y_z_GPa": [7.8, 7.8, 276], "linear_compressibilities_along_x_y_z_per_TPa": [2.71, 2.71, 1.31], "longitudinal_sound_speed_km_per_s": 5.7, "transverse_sound_speed_km_per_s": 2.44, "mean_sound_speed_km_per_s": 2.76, "debye_temperature_K": 358, "minimum_lattice_thermal_conductivity_W_per_m_K": 1.1}, "structure": {"cell": {"a": 10.071, "c": 9.047}, "sites": [["Ba", "4e", 0, 0, 0.2174], ["Ga", "16i", 0.1496, 0.3361, 0.1656], ["Sb", "8h", 0.166, 0.6511, 0], ["O", "8h", 0.1516, 0.197, 0], ["O", "8h", 0.1592, 0.4576, 0], ["O", "16i", 0.0411, 0.6695, 0.168], ["O", "16i", 0.1533, 0.2012, 0.3351]], "relaxed_in": "r²SCAN", "starting_structure": "a guess, made by putting other elements into another crystal's structure, and relaxing or resizing it with learned potentials"}, "ground_state": {"method": "r²SCAN", "program": "dft", "energy_above_hull_meV_per_atom": 0, "magnetic_order": "none"}, "notes_on_the_results": {"notes": ["The crystal is so anisotropic that its polycrystal's shear modulus, and what follows from that, is only a rough guide. The stiffness against a strain in the proportions ε₁ = 1, ε₂ = −1, ε₆ = 1.1 is so near zero that a small error could make the crystal unstable."]}, "run_times": {"this_property": ["r²SCAN relaxation in a fixed cell for the elastic constants, 5 runs (38 atoms, 45 k-points): from 17 s (3 steps) to 96 s (5 steps) on 16 vCPUs, summing to 4.7 min."]}}